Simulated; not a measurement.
{"property": "local vibrational modes of a defect", "host": "Hf₀.₅Zr₀.₅O₂ in hafnia's polar orthorhombic form, with Hf and Zr in alternate (001) planes", "formula": "HfZrO4", "defect": "C on a site of O paired with Sc on a site of Hf", "symbol": "C_O–Sc_Hf", "charge": "+1", "space_group_of_the_host": "Pc", "series": ["Local modes of C on a site of O paired with another defect, in Hf₀.₅Zr₀.₅O₂ in hafnia's polar orthorhombic form, with Hf and Zr in alternate (001) planes", "Local modes of C_O–Sc_Hf in Hf₀.₅Zr₀.₅O₂ in hafnia's polar orthorhombic form, with Hf and Zr in alternate (001) planes, by charge", "Local modes of C_O–Sc_Hf(+1) across hosts"], "method": "Every value is calculated by DFT, and not measured, in the plane-wave PAW program VASP 6.6.1, and is in the meta-GGA r²SCAN unless it's under another method's name. The cell has 144 sites, on the lattice of r²SCAN in our DFT code, with one mean-value k-point, a cutoff of 500 eV and the PAW files C_GW_new, Hf_sv_GW, O_GW_new, Sc_sv_GW and Zr_sv_GW. Its charge has a uniform background, and its forces no correction for that. Each run began with a rough one in PBEsol, from neutral atoms, whose mismatch in charge can set off a BRMIX warning there. The form and spin that it starts from were the lowest at this charge in HSE06, in a search of many sites, shapes and spins in our DFT code, on an earlier build, in which this charge is stable for some Fermi levels. That leaves out states whose carrier spreads into the host's bands. Such a search misses a lower form in about 4% of cases. r²SCAN relaxed that start, and moved the light atom (C#1) by ±0.02 Å along three axes. The other force constants began as the perfect supercell's in r²SCAN, with guessed springs for new bonds. Those that a local mode needs were then calculated, by further moves along it, until at least 95% of it lay along calculated moves. That analysis is by our own code. To compare methods, r²SCAN, the screened hybrid HSE06 and the GGAs PBEsol and RPBE were each set to relax the defect in a cell of 96 sites with one k-point, and to move it there along the highest of those modes, up to three (only the highest of a degenerate set), allowing for a small change in their shape. All keep that one lattice. Each method's own would change its values. There is no dispersion term, spin–orbit coupling, temperature or zero-point expansion of the lattice.", "lab_check": "For modes of heavier atoms, r²SCAN passed a check against 45 measured lines in semiconductors, with none in an oxide. It found no mode for one. Its harmonic values of the rest were 2.0% off on average and 9% at worst, and its changes between defects in one host were 8% off, with the right sign in 269 of the 270 that were over 3%. HSE06 was about 2% off, and PBEsol and RPBE 3 to 4% too low. Over both H and heavier atoms, 45 isotope shifts were 4.6% off. Most of the measured lines were read in abstracts, reviews and tables, and no mode in a gap of the host's bands was among them.", "known_error": "Most defects' modes in such crystals differ by under 3% between this cell and a smaller one. But among those for which the smaller was given up, as here, they differed by up to 15%, and no cell larger than this one was tried. Harder PAW files at 950 eV changed 115 defects' modes by 0.5% on average and 7% at most. Moving every atom changed three defects' by at most 0.2%. A mode near a band's edge can count as local in one cell and not in another, and one can be missed if it's weakly localised, above all in a gap, or if it lies mostly on a displaced neighbour. Under 1,000 cm⁻¹ HSE06's values, which come from its forces, are now and then rough. ", "definitions": "A local mode here lies outside the perfect crystal's phonon bands (over 1% above their top, or in a gap and 2.5% clear of them), and has at least 30% of its kinetic energy on the light atoms and their neighbours. The defect's other atoms may have modes of their own, which are given apart, and only where they were calculated and lie over 2% above the bands. The point group is that of the atoms within about 3 Å of the defect, to 0.05 Å. Modes that it makes degenerate are given as one, at their mean, since the cell's shape and its k-points can split them, and can lower the point group too. Wavenumbers are harmonic unless they're called anharmonic, and are for each element's commonest isotope. Whether a mode shows in infrared absorption or Raman scattering isn't calculated. A light atom's force constants and own wavenumbers are with every other atom held, along its three principal axes, and aren't lines of a spectrum. Its quartiles are those of the wavenumbers among which its kinetic energy along that axis is shared once all atoms move. Inside the host's bands these are rough, since they rest mostly on the perfect crystal's force constants, and are no sharp lines. A small v is a vacancy.", "notes": ["In the search this charge was stable over less than 0.15 eV of Fermi levels in HSE06 and not stable in r²SCAN, so it may not occur in equilibrium.", "In the search r²SCAN preferred a somewhat different structure, so in r²SCAN this one may be metastable.", "In the search another spin lay within about 0.1 eV, so its spin is undecided.", "A smaller cell, of 96 sites, was tried first and given up. A light atom's bond came out 3.5% off the search's."], "structure_in_r²SCAN": {"shape": "One C lies between the sites, with 2 O at 1.43 to 1.56 Å, 1 Zr at 2.17 Å, 1 Sc at 2.25 Å and 1 Hf at 2.37 Å. One Sc lies on a 7-fold site of Hf, with 6 O at 2.10 to 2.18 Å and 1 C at 2.25 Å. A 3-fold site of O is empty, 1.58 Å from the C and 2.28 Å from the Sc. Those two atoms are 2.25 Å apart.", "point_group": "C1", "atoms_Å": {"C#1": "0.000 0.000 0.000", "O#2": "1.021 -0.587 0.807", "O#3": "-1.272 -0.020 0.908", "Zr#4": "0.389 1.262 1.719", "Sc#5": "0.820 -1.902 -0.871", "Hf#6": "-1.921 1.130 -0.812"}, "largest_force_left_eV/Å": 0.007}, "electrons_in_r²SCAN": {"net_spin_μB": 0, "least_gap_within_one_spin_at_the_k_point_eV": 2.6, "energies_of_other_net_spins_above_it_unrelaxed_with_96_sites_and_one_k_point_eV": {"2 μB": 2.65}}, "top_of_the_host's_phonon_bands_in_r²SCAN": "784 cm⁻¹, from the force constants of a perfect cell of 144 sites. Those lack the long-range field of the longest longitudinal optical waves, which may lie higher, or in a gap. Without that field a gap among the optical bands can also close, and a mode in it then isn't listed.", "local_modes": [{"r²SCAN_wavenumber_cm⁻¹": 971, "degeneracy": 1, "lies": "24% above the host's phonon bands", "motion": "It mainly stretches O#2–C#1.", "shares_of_its_kinetic_energy": {"C#1": 0.6, "O#2": 0.35, "O#3": 0.03}, "moves_for_a_longest_of_1": {"C#1": "-0.54 0.48 -0.69", "O#2": "0.44 -0.35 0.34", "O#3": "-0.12 -0.09 0.13"}, "changes_of_bonds_with_those_moves": {"C#1–O#2": 1.62, "C#1–O#3": 0.15, "C#1–Zr#4": 0.38, "C#1–Sc#5": 0.35, "C#1–Hf#6": -0.91}, "isotopes_in_r²SCAN": [{"change": "¹³C in place of ¹²C at C#1", "wavenumber_cm⁻¹": 948, "shift_cm⁻¹": -22.7}, {"change": "¹⁸O in place of ¹⁶O at O#2", "wavenumber_cm⁻¹": 952, "shift_cm⁻¹": -18.5}], "by_method_with_96_sites_and_one_k_point_cm⁻¹": {"r²SCAN": 975, "HSE06": 1007, "PBEsol": 982, "RPBE": 970}, "methods'_range_as_%_of_their_mean": 3.8}], "light_atoms_in_r²SCAN": [{"atom": "C#1", "neighbours_Å": {"O#2": 1.428, "O#3": 1.563, "Zr#4": 2.168, "Sc#5": 2.247, "Hf#6": 2.372}, "principal_axes": [{"axis": "0.53 -0.49 0.69", "force_constant_eV/Å²": 28.3, "own_wavenumber_cm⁻¹": 800, "quartiles_cm⁻¹": [460, 970, 970]}, {"axis": "-0.19 0.73 0.66", "force_constant_eV/Å²": 19.6, "own_wavenumber_cm⁻¹": 666, "quartiles_cm⁻¹": [660, 700, 730]}, {"axis": "0.83 0.48 -0.29", "force_constant_eV/Å²": 8.09, "own_wavenumber_cm⁻¹": 428, "quartiles_cm⁻¹": [290, 410, 470]}]}], "bonds_by_method_with_96_sites_and_one_k_point_Å": {"C#1–O#2": {"r²SCAN": 1.427, "HSE06": 1.424, "PBEsol": 1.423, "RPBE": 1.429}}, "host_crystal": {"primitive_cell_Å": ["0.0000 5.0511 0.0000", "-0.0077 0.0000 5.0781", "5.2654 0.0000 -0.0080"], "supercell_matrices": {"144 sites": [[-2, 1, -1], [1, -2, -1], [-1, -2, 1]], "96 sites": [[0, 0, 2], [1, 2, 0], [-2, 0, 1]]}}, "run_times": ["r²SCAN relaxation, force constants and local modes, in VASP, in the small cell (96 atoms): 2,631 s on 16 vCPUs (AMD EPYC).", "r²SCAN relaxation, force constants and local modes, in VASP, in the main cell (144 atoms): 5,872 s on 16 vCPUs (Intel Xeon).", "r²SCAN relaxation and displacements, in VASP, in the small cell (96 atoms): 1,644 s on 16 vCPUs (AMD EPYC).", "HSE06 relaxation and displacements, in VASP, in the small cell (96 atoms): 7,046 s on 32 vCPUs (Intel Xeon).", "PBEsol relaxation and displacements, in VASP, in the small cell (96 atoms): 950 s on 16 vCPUs (AMD EPYC).", "RPBE relaxation and displacements, in VASP, in the small cell (96 atoms): 970 s on 16 vCPUs (Intel Xeon).", "r²SCAN single point at another spin, in VASP, in the small cell (96 atoms): 448 s on 16 vCPUs (AMD EPYC)."]}